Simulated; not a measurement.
{"material": "Fd-3m LaMg₂(111) on P-6m2 InSe(0001)", "family": "metals on semiconductors and insulators", "design": {"substrate": "InSe P-6m2", "film": "LaMg2", "fit": 1}, "method": "One abrupt interface between two stoichiometric slabs in vacuum, at 0 K, with the film strained to the substrate. Indices are on the axes of each space group's standard setting. Each crystal was relaxed beforehand in r²SCAN+rVV10 in VASP. The learned potential PET-MAD ranked its faces and endings, and with D3 chose the arrangement, and but for magnetic metals and some other magnets set the film's thinning and inner displacements and each slab's far face, which DFT holds as they are. r²SCAN+rVV10 in our DFT code (PAW, 480 eV, dipole correction) relaxed up to 6 Å on each side of the interface, and the same atoms of each slab alone, for up to three pairs of endings. The values are those of the pair with the highest work of separation less the cost of its two cuts, which is the potential's less what the bare slabs gain in DFT. Band edges are those of the unstrained bulk crystals in HSE06, plus any spin–orbit shift from r²SCAN in VASP, lined up by the atoms' potentials in each slab's middle, and followed to the interface along any field there.", "check_against_measurements": {"summary": "The barriers were compared with published measurements on 249 pairs, whatever face was measured and with a pair's two barriers related by its measured gap, and were 0.45 eV off for electrons and 0.53 for holes (root mean square), with the largest misses on wide gaps. Their differences between two substrates under one metal beat predicting none, though for electrons only narrowly without the gaps of over 5 eV, but those between two metals on one substrate didn't: they were 0.44 eV off against 0.38, though 70% of those measured at 0.2 eV or more had the right sign. The works were compared with those of 62 pairs, mostly from liquid drops on ceramics or glass and then raised by 28% (the median by which the solid metals' calculated surface energies exceed their liquids' measured surface tensions), and were 0.76 J/m² too high on average, most of all on nitrides, SiC and diamond, and their differences were worse than predicting none (1.04 against 0.54 J/m²). The dipole is unchecked. Where two metals' barriers were calculated to differ by 0.65 eV or more, the measured difference was typically a third of that, so a ranking of metals is the calculation's, and may not hold in real contacts. The 25 electron barriers that were calculated at 0.6 eV or less, with 1.5 eV or more for holes, were 0.5 eV too low on average. About a fifth of the library was added after this comparison: most of its magnets, ordered alloys and semimetals, every crystal of over 24 atoms, and those with Pr, Nd or a noble gas. Eleven electron barriers with those metals, seven of them Cr's, were then 0.77 eV off, or 0.43 without Cr on BN, which was 2.2 eV too low. Three more were stopped unfinished.", "properties": {"electron barrier": {"bar": "missed, with an error in a change of substrate of 0.63 eV, against a bar of 0.40 and 1.31 for predicting no change", "least_change_taken_as_resolved": "0.65 eV"}, "hole barrier": {"bar": "missed, with an error in a change of substrate of 0.80 eV, against a bar of 0.40 and 1.71 for predicting no change", "least_change_taken_as_resolved": "0.8 eV"}}, "failed": {"a barrier's change between two metals on one substrate": "an error of 0.44 eV, against a bar of 0.40 and 0.38 for predicting no change", "work of separation": "an error in a change of 1.04 J/m², against a bar of 0.45 and 0.54 for predicting no change"}}, "known_limit": "Against measurements of liquid metals on crystals with a gap, this method's works of separation did worse than predicting no change. They are those of ideal, clean faces, and can be many times the measured ones, above all on diamond, SiC and nitrides.", "warnings": ["Nothing tests how far the two crystals would react in time, or whether this interface could be grown. Other faces, endings or oxygen contents can give very different values."], "caution": "Some of these results are doubtful; see the notes after them.", "substrate": {"formula": "InSe", "space_group": "P-6m2", "lattice_lengths_A": [4.026, 4.026, 16.891], "face": "(0001)", "cells_in_the_ending": 1, "outer_planes_before_relaxing": "Se, In at 1.3 Å", "on_the_relaxed_bare_face": "each element's outermost atom lies at a depth of 0.0 Å for Se and 1.3 Å for In", "hse06_gap_eV": 1.1, "r2scan_rvv10_gap_without_spin_orbit_coupling_eV": 0.79, "spin_orbit_coupling_included": true, "bare_ionisation_energy_eV": 5.66, "bare_electron_affinity_eV": 4.56}, "film": {"formula": "LaMg2", "space_group": "Fd-3m", "lattice_lengths_A": [8.759, 8.759, 8.759], "face": "(111)", "cells_in_the_ending": 1, "outer_planes_before_relaxing": "La, Mg at 0.6 Å, La at 1.3 Å", "on_the_relaxed_bare_face": "each element's outermost atom lies at a depth of 0.0 Å for La and 0.4 Å for Mg", "note": "The lattice lengths are the unstrained crystal's, and the bare levels the strained film's.", "bare_work_function_eV": 3.12}, "fit": "3 cells of LaMg₂(111) on 7 of InSe(0001), with [1-21] along [5-4-10], in 98.3 Å² and 166 atoms; the film is strained by −0.7% and −0.7% in the plane and +0.6% along its normal", "values": {"electron_barrier_eV": 0.56, "hole_barrier_eV": 0.55, "work_of_separation_J_per_m2": 1.86, "shortest_distance_across_A": 2.58, "interface_dipole_eV": -2.0}, "standard_errors": {}, "definitions": {"electron_barrier_eV": "The substrate's conduction edge less the Fermi level.", "hole_barrier_eV": "The Fermi level less the substrate's valence edge.", "work_of_separation_J_per_m2": "The energy to part the interface into two relaxed slabs, with the film still strained.", "shortest_distance_across_A": "The shortest distance between an atom of the substrate and one of the film.", "interface_dipole_eV": "How far joining raises the film's levels against the substrate's, from where a common vacuum level puts them."}, "search": ["the learned potential PET-MAD, with D3's dispersion, relaxed 32 placings of 2 pairs of endings, and has a work of separation of 1.84 J/m² for this one", "InSe ends, before relaxing and in one cell of its face, in Se, In at 1.3 Å", "LaMg₂ ends, before relaxing and in one cell of its face, in La, Mg at 0.6 Å, La at 1.3 Å"], "other_endings": ["in the same DFT with LaMg₂ ending in Mg₃, La at 1.9 Å, Mg at 2.5 Å, which ranks 0.71 J/m² behind: electron barrier 0.53 eV, hole barrier 0.57 eV, dipole −1.23 eV and work of separation 1.14 J/m², with a bare work function of 3.86 eV for LaMg₂ and Mg–Se nearest across (its joined cell's furthest atom, of Se, moved 2.34 Å; less sure, for a rearranged joined cell and the start of a reaction or of mixing)"], "bonding": "shortest distance across 2.58 Å (Mg–Se, the film's atom first); contacts within 1.17 times their covalent radii and 0.7 Å of both atoms' shortest: Mg–Se 6.1 per nm² at 2.58–2.64 Å, La–Se 16.3 per nm² at 2.87–3.33 Å, La–In 5.1 per nm² at 3.46–3.55 Å", "structure": {"cell_A": [[-2.013, 10.46, 0.0], [-8.052, -6.973, 0.0], [0.0, 0.0, 60.48]], "symbols": "Se In In Se Se In In Se Se In In Se Se In In Se Se In In Se Se In In Se Se In In Se Se In In Se Se In In Se Se In In Se Se In In Se Se In In Se Se In In Se Se In In Se Se In In Se Se In In Se Se In In Se Se In In Se Se In In Se Se In In Se Se In In Se Se In In Se Se In In Se Se In In Se Se In In Se Se In In Se Se In In Se Se In In Se Mg Mg Mg La Mg La Mg Mg Mg La Mg La Mg Mg Mg La Mg La Mg Mg Mg La Mg La Mg Mg Mg La Mg La Mg Mg Mg La Mg La Mg Mg Mg La Mg La Mg Mg Mg La Mg La Mg Mg Mg La Mg La", "substrate_atoms": 112, "positions_from_the_learned_potential_A": [[-6.03, -3.48, 7.27], [-6.03, -1.16, 8.55], [-6.04, -1.16, 11.34], [-6.04, -3.49, 12.6], [-4.03, -2.32, 15.72], [-6.04, -3.49, 16.99], [-6.04, -3.49, 19.78], [-4.03, -2.32, 21.05], [-6.04, -3.49, 24.17], [-6.04, -1.16, 25.44], [-6.04, -1.16, 28.23], [-6.04, -3.49, 29.49], [-4.03, -2.32, 32.62], [-6.03, -3.46, 33.99], [-6.58, 4.56, 36.63], [-4.11, 7.71, 39.0], [-8.05, 0.01, 7.27], [-8.05, 2.33, 8.55], [-8.05, 2.32, 11.34], [-8.05, -0.0, 12.6], [-6.04, 1.16, 15.72], [-8.05, -0.0, 16.99], [-8.05, -0.0, 19.78], [-6.04, 1.16, 21.05], [-8.05, -0.0, 24.17], [-8.05, 2.32, 25.44], [-8.05, 2.32, 28.23], [-8.05, -0.0, 29.49], [-6.04, 1.16, 32.62], [-8.1, -0.04, 33.88], [-6.92, -4.11, 36.65], [-3.39, -0.44, 36.21], [-4.02, 0.01, 7.27], [-4.02, 2.33, 8.55], [-4.03, 2.32, 11.34], [-4.03, -0.0, 12.6], [-2.01, 1.16, 15.72], [-4.03, -0.0, 16.99], [-4.03, -0.0, 19.78], [-2.01, 1.16, 21.05], [-4.03, -0.0, 24.17], [-4.03, 2.32, 25.44], [-4.03, 2.32, 28.23], [-4.03, -0.0, 29.49], [-2.01, 1.16, 32.62], [-3.99, -0.02, 33.72], [-2.66, 9.67, 36.53], [-0.85, 0.53, 38.91], [-6.03, 3.49, 7.27], [-6.03, 5.82, 8.55], [-6.04, 5.81, 11.34], [-6.04, 3.49, 12.6], [-4.03, 4.65, 15.72], [-6.04, 3.49, 16.99], [-6.04, 3.49, 19.78], [-4.03, 4.65, 21.05], [-6.04, 3.49, 24.17], [-6.04, 5.81, 25.44], [-6.04, 5.81, 28.23], [-6.04, 3.49, 29.49], [-4.03, 4.65, 32.62], [-6.04, 3.52, 33.88], [-6.36, 1.4, 36.21], [-3.18, 2.91, 38.9], [-8.05, -6.97, 7.27], [-8.05, -4.64, 8.55], [-8.05, -4.65, 11.34], [0.0, 0.0, 12.6], [-8.05, 4.65, 15.72], [0.0, 0.0, 16.99], [0.0, 0.0, 19.78], [-8.05, 4.65, 21.05], [0.0, 0.0, 24.17], [-8.05, -4.65, 25.44], [-8.05, -4.65, 28.23], [0.0, 0.0, 29.49], [-8.05, 4.65, 32.62], [-8.03, -6.93, 33.92], [-9.22, 0.17, 36.61], [-6.62, 2.61, 39.02], [-2.01, 3.49, 7.27], [-2.01, 5.82, 8.55], [-2.01, 5.81, 11.34], [-2.01, 3.49, 12.6], [-8.05, -2.32, 15.72], [-2.01, 3.49, 16.99], [-2.01, 3.49, 19.78], [-8.05, -2.32, 21.05], [-2.01, 3.49, 24.17], [-2.01, 5.81, 25.44], [-2.01, 5.81, 28.23], [-2.01, 3.49, 29.49], [-8.05, -2.32, 32.62], [-2.05, 3.47, 33.92], [-1.57, 4.01, 36.66], [-5.37, -2.98, 38.9], [-4.02, 6.98, 7.27], [-2.01, -1.16, 8.55], [-2.01, -1.16, 11.34], [-4.03, 6.97, 12.6], [-2.01, 8.14, 15.72], [-4.03, 6.97, 16.99], [-4.03, 6.97, 19.78], [-2.01, 8.14, 21.05], [-4.03, 6.97, 24.17], [-2.01, -1.16, 25.44], [-2.01, -1.16, 28.23], [-4.03, 6.97, 29.49], [-2.01, 8.14, 32.62], [-4.02, 7.01, 33.94], [-4.04, 5.98, 36.62], [-7.67, -0.44, 39.05], [-8.32, -3.5, 53.2], [-3.28, 2.89, 53.2], [-7.32, -0.59, 53.21], [-2.28, 5.8, 51.39], [-1.61, 2.31, 50.74], [-6.99, -2.34, 50.19], [-2.96, 1.14, 48.25], [-7.99, -5.25, 48.26], [-1.95, 4.05, 48.25], [-6.98, -2.35, 46.33], [-2.29, 5.79, 45.71], [-1.61, 2.3, 45.15], [-5.66, -1.18, 43.24], [-8.69, -1.82, 43.2], [-6.69, -4.11, 43.17], [-1.74, 2.13, 41.37], [-7.08, -2.36, 40.74], [-2.28, 5.6, 39.61], [-4.3, 8.12, 53.2], [-5.29, -2.92, 53.2], [-1.28, 0.58, 53.21], [-4.29, -0.01, 51.39], [-5.64, 6.96, 50.74], [-2.96, 9.28, 50.19], [-6.98, 5.79, 48.25], [-3.97, 6.37, 48.26], [-3.96, -1.76, 48.25], [-2.96, 9.28, 46.33], [-4.3, -0.02, 45.71], [-5.64, 6.95, 45.15], [-9.63, 3.44, 43.2], [-2.6, -0.63, 43.24], [-2.58, 7.52, 43.21], [-5.68, 7.11, 41.41], [-2.85, 9.18, 40.72], [-4.6, 0.1, 38.8], [-6.31, 2.31, 53.2], [-9.32, 1.73, 53.2], [-5.3, 5.22, 53.21], [-8.32, 4.64, 51.39], [-7.65, 1.15, 50.74], [-4.97, 3.47, 50.19], [-8.99, -0.03, 48.25], [-5.98, 0.56, 48.26], [-7.99, 2.89, 48.25], [-4.97, 3.47, 46.33], [-8.33, 4.63, 45.71], [-7.66, 1.15, 45.14], [-3.62, 4.66, 43.17], [-6.63, 4.12, 43.22], [-4.62, 1.74, 43.23], [-7.54, 1.15, 41.53], [-4.96, 3.57, 40.74], [-8.29, 4.82, 39.67]], "relaxed_positions_A": [[-6.03, -3.48, 7.27], [-6.03, -1.16, 8.55], [-6.04, -1.16, 11.34], [-6.04, -3.49, 12.6], [-4.03, -2.32, 15.72], [-6.04, -3.49, 16.99], [-6.04, -3.49, 19.78], [-4.03, -2.32, 21.05], [-6.04, -3.49, 24.17], [-6.04, -1.16, 25.44], [-6.04, -1.16, 28.23], [-6.04, -3.49, 29.49], [-4.03, -2.32, 32.62], [-6.04, -3.46, 33.99], [-6.59, 4.64, 36.63], [-4.16, 7.75, 38.98], [-8.05, 0.01, 7.27], [-8.05, 2.33, 8.55], [-8.05, 2.32, 11.34], [-8.05, 0.0, 12.6], [-6.04, 1.16, 15.72], [-8.05, 0.0, 16.99], [-8.05, 0.0, 19.78], [-6.04, 1.16, 21.05], [-8.05, 0.0, 24.17], [-8.05, 2.32, 25.44], [-8.05, 2.32, 28.23], [-8.05, 0.0, 29.49], [-6.04, 1.16, 32.62], [-8.09, -0.05, 33.89], [-6.93, -4.14, 36.66], [-3.35, -0.57, 36.19], [-4.02, 0.01, 7.27], [-4.02, 2.33, 8.55], [-4.03, 2.32, 11.34], [-4.03, 0.0, 12.6], [-2.01, 1.16, 15.72], [-4.03, 0.0, 16.99], [-4.03, 0.0, 19.78], [-2.01, 1.16, 21.05], [-4.03, 0.0, 24.17], [-4.03, 2.32, 25.44], [-4.03, 2.32, 28.23], [-4.03, 0.0, 29.49], [-2.01, 1.16, 32.62], [-3.98, -0.02, 33.72], [-2.59, 9.6, 36.49], [-0.93, 0.58, 38.82], [-6.03, 3.49, 7.27], [-6.03, 5.82, 8.55], [-6.04, 5.81, 11.34], [-6.04, 3.49, 12.6], [-4.03, 4.65, 15.72], [-6.04, 3.49, 16.99], [-6.04, 3.49, 19.78], [-4.03, 4.65, 21.05], [-6.04, 3.49, 24.17], [-6.04, 5.81, 25.44], [-6.04, 5.81, 28.23], [-6.04, 3.49, 29.49], [-4.03, 4.65, 32.62], [-6.04, 3.52, 33.93], [-6.08, 1.27, 36.19], [-3.16, 3.01, 38.8], [-8.05, -6.97, 7.27], [-8.05, -4.64, 8.55], [-8.05, -4.65, 11.34], [0.0, 0.0, 12.6], [-8.05, 4.65, 15.72], [0.0, 0.0, 16.99], [0.0, 0.0, 19.78], [-8.05, 4.65, 21.05], [0.0, 0.0, 24.17], [-8.05, -4.65, 25.44], [-8.05, -4.65, 28.23], [0.0, 0.0, 29.49], [-8.05, 4.65, 32.62], [-8.02, -6.92, 33.9], [-9.19, 0.09, 36.6], [-6.65, 2.73, 38.79], [-2.01, 3.49, 7.27], [-2.01, 5.82, 8.55], [-2.01, 5.81, 11.34], [-2.01, 3.49, 12.6], [-8.05, -2.32, 15.72], [-2.01, 3.49, 16.99], [-2.01, 3.49, 19.78], [-8.05, -2.32, 21.05], [-2.01, 3.49, 24.17], [-2.01, 5.81, 25.44], [-2.01, 5.81, 28.23], [-2.01, 3.49, 29.49], [-8.05, -2.32, 32.62], [-2.06, 3.49, 33.93], [-1.51, 4.02, 36.65], [-5.36, -3.02, 38.91], [-4.02, 6.98, 7.27], [-2.01, -1.16, 8.55], [-2.01, -1.16, 11.34], [-4.03, 6.97, 12.6], [-2.01, 8.14, 15.72], [-4.03, 6.97, 16.99], [-4.03, 6.97, 19.78], [-2.01, 8.14, 21.05], [-4.03, 6.97, 24.17], [-2.01, -1.16, 25.44], [-2.01, -1.16, 28.23], [-4.03, 6.97, 29.49], [-2.01, 8.14, 32.62], [-4.01, 7.0, 33.94], [-4.07, 6.01, 36.62], [-7.58, -0.41, 38.93], [-8.35, -3.47, 53.19], [-3.3, 2.92, 53.19], [-7.34, -0.55, 53.19], [-2.3, 5.83, 51.38], [-1.64, 2.34, 50.73], [-7.01, -2.31, 50.17], [-2.98, 1.17, 48.24], [-8.02, -5.22, 48.24], [-1.98, 4.08, 48.24], [-7.01, -2.31, 46.32], [-2.31, 5.82, 45.69], [-1.64, 2.32, 45.14], [-5.67, -1.13, 43.21], [-8.71, -1.77, 43.13], [-6.71, -4.08, 43.15], [-1.75, 2.2, 41.34], [-7.05, -2.28, 40.71], [-2.25, 5.69, 39.64], [-4.32, 8.15, 53.19], [-5.32, -2.89, 53.19], [-1.3, 0.61, 53.19], [-4.32, 0.02, 51.38], [-5.66, 6.99, 50.73], [-2.98, 9.32, 50.17], [-7.01, 5.82, 48.24], [-3.99, 6.41, 48.24], [-3.99, -1.73, 48.24], [-2.98, 9.31, 46.32], [-4.33, 0.01, 45.69], [-5.65, 6.99, 45.14], [-9.64, 3.47, 43.16], [-2.63, -0.58, 43.19], [-2.56, 7.56, 43.16], [-5.68, 7.12, 41.44], [-2.89, 9.24, 40.69], [-4.26, -0.08, 38.91], [-6.34, 2.34, 53.19], [-9.34, 1.76, 53.19], [-5.33, 5.26, 53.19], [-8.34, 4.67, 51.38], [-7.68, 1.18, 50.73], [-5.0, 3.51, 50.17], [-9.02, 0.01, 48.24], [-6.0, 0.59, 48.24], [-8.02, 2.92, 48.24], [-5.0, 3.5, 46.32], [-8.35, 4.66, 45.69], [-7.64, 1.18, 45.15], [-3.64, 4.68, 43.11], [-6.66, 4.14, 43.14], [-4.64, 1.77, 43.17], [-7.53, 1.2, 41.38], [-4.97, 3.52, 40.64], [-8.36, 4.83, 39.73]], "largest_force_eV_per_A": 0.078}, "notes_on_the_results": {"warnings": ["The joined cell has rearranged, moving an atom of In in InSe by 4.3 Å, and another search could end elsewhere.", "The crystals have begun to react or mix, and the values include that. These atoms have lost at least half of their shortest bonds to their own crystal, and are bonded to the other: 5 Se of InSe (from In to Mg)."]}, "run_times": ["structure search with the learned potential PET-MAD and D3 (166 atoms): 342 s on 16 vCPUs (Intel Xeon).", "r²SCAN+rVV10 potentials and edges of a bulk crystal in our DFT code (8 atoms): 7 s on 16 vCPUs (AMD EPYC).", "HSE06 band edges of a bulk crystal in our DFT code (8 atoms): 10 s on 16 vCPUs (AMD EPYC).", "r²SCAN+rVV10 relaxation of a slab in our DFT code, 5 runs (54 to 166 atoms): 72 to 1,058 s each on 16 vCPUs (Intel Xeon).", "r²SCAN+rVV10 single point of a slab in our DFT code, 2 runs (166 atoms): 252 to 286 s each on 60 vCPUs (AMD EPYC).", "r²SCAN+rVV10 single point of a slab in our DFT code, 3 runs (54 to 112 atoms): 136 to 424 s each on 16 vCPUs (Intel Xeon)."]}